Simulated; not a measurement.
{"series": "Reactions with Al(CH3)3 in the gas: exchange of ligands, by its Al–CH3, at a precursor's Cl", "what_changes": "the precursor, which may be a fragment of one or the product of its earlier exchanges, and may never have been made", "about": "These values are gathered from the members' own records, and the series may have further members that aren't given here. A pair of members is compared in the methods that have both. The methods disagree on it if two put it in opposite orders, each by more than any stated margin, and it's otherwise too close to tell if one is within that margin. Signs are counted likewise. A percentage is null where the mean size is within the margin. Agreement between methods doesn't show that they're right.", "quantities": [{"quantity": "the reaction's enthalpy at 298 K, in kJ/mol", "methods_and_checks": ["Single points in def2-TZVPD in PySCF, on ωB97X-D3(BJ) structures (or in a few cases ωB97X-V's) that the learned potential OrbMol-v2 proposed, with harmonic thermal terms. Each is one reaction of free molecules in the gas, which was listed by rule, and the pair may react faster in another way. Against measurements on small molecules, ωB97M-V missed three of our five marks. Its reaction enthalpies are off by 7 kJ/mol on average (8%) in 27 cases with no transition metal, which passed, and by 20 (24%) in 14 with one, which missed. Its 16 rates of abstraction are off threefold on average, which passed. Its 12 other rates are off twentyfold, and their changes between like cases by 106%, which missed. The worst are its only two of transition metals: Ti(NMe2)4 with NH3 is ten million times too slow, for no known reason, and Fe(CO)4 with H2, which changes spin, 20,000 times too fast. Its 20 activation energies are off by 7 kJ/mol (42%), which missed. In that order CCSD(T), which lacks that Ti case, is off by 6%, 16%, elevenfold, eightfold and 21%. Four more cases have no calculated rate. Nearly all the rates are of silanes and germanes, and none is of Mo, W, Ru, Rh or Ir, nor of an exchange between centres, a silylation, an addition to an oxo or a transfer of O."], "members": [{"member": "AlCl3 + Al(CH3)3 → Al(CH3)Cl2 + Al(CH3)2Cl", "note": "Its own record has doubts.", "ωB97M-V": -36.5, "PW6B95-D3(BJ)": -36.6, "PBE0-D3(BJ)": -36.9, "r²SCAN-D4": -35.6}, {"member": "BCl(CH3)2 + Al(CH3)3 → B(CH3)3 + Al(CH3)2Cl", "note": "Its own record has doubts.", "ωB97M-V": -76.6, "PW6B95-D3(BJ)": -75.7, "PBE0-D3(BJ)": -75.5, "r²SCAN-D4": -77.1}, {"member": "BCl2CH3 + Al(CH3)3 → BCl(CH3)2 + Al(CH3)2Cl", "note": "Its own record has doubts.", "ωB97M-V": -96.9, "PW6B95-D3(BJ)": -96.0, "PBE0-D3(BJ)": -95.8, "r²SCAN-D4": -97.0}, {"member": "BCl3 + Al(CH3)3 → BCl2CH3 + Al(CH3)2Cl", "note": "Its own record has doubts.", "ωB97M-V": -114.2, "PW6B95-D3(BJ)": -113.2, "PBE0-D3(BJ)": -113.0, "r²SCAN-D4": -114.0}, {"member": "Co(tmeda)Cl2 + Al(CH3)3 → Co(tmeda)(CH3)Cl + Al(CH3)2Cl (tmeda is tetramethylethylenediamine, C6H16N2) (Co(tmeda)Cl2 as a quartet) (Co(tmeda)(CH3)Cl as a quartet)", "ωB97M-V": 29.8, "PW6B95-D3(BJ)": 31.6, "PBE0-D3(BJ)": 31.0, "r²SCAN-D4": 24.4}, {"member": "CoCl2 + Al(CH3)3 → Co(CH3)Cl + Al(CH3)2Cl (CoCl2 as a quartet) (Co(CH3)Cl as a quartet)", "note": "Its own record has doubts.", "ωB97M-V": -5.2, "PW6B95-D3(BJ)": -7.3, "PBE0-D3(BJ)": -10.9, "r²SCAN-D4": -3.4}, {"member": "CrO2Cl2 + Al(CH3)3 → CrO2(CH3)Cl + Al(CH3)2Cl", "note": "Its own record has doubts.", "ωB97M-V": -99.0, "PW6B95-D3(BJ)": -90.0, "PBE0-D3(BJ)": -87.7, "r²SCAN-D4": -77.7}, {"member": "CuCl + Al(CH3)3 → Cu(CH3) + Al(CH3)2Cl", "note": "Its own record has doubts.", "ωB97M-V": -26.0, "PW6B95-D3(BJ)": -32.7, "PBE0-D3(BJ)": -31.8, "r²SCAN-D4": -46.4}, {"member": "GeCl(CH3)3 + Al(CH3)3 → Ge(CH3)4 + Al(CH3)2Cl", "ωB97M-V": -65.0, "PW6B95-D3(BJ)": -64.0, "PBE0-D3(BJ)": -64.2, "r²SCAN-D4": -65.6}, {"member": "GeCl2(CH3)2 + Al(CH3)3 → GeCl(CH3)3 + Al(CH3)2Cl", "ωB97M-V": -83.2, "PW6B95-D3(BJ)": -82.0, "PBE0-D3(BJ)": -82.2, "r²SCAN-D4": -83.1}, {"member": "GeCl3CH3 + Al(CH3)3 → GeCl2(CH3)2 + Al(CH3)2Cl", "ωB97M-V": -103.0, "PW6B95-D3(BJ)": -101.6, "PBE0-D3(BJ)": -102.0, "r²SCAN-D4": -102.8}, {"member": "GeCl4 + Al(CH3)3 → GeCl3CH3 + Al(CH3)2Cl", "ωB97M-V": -123.3, "PW6B95-D3(BJ)": -122.5, "PBE0-D3(BJ)": -122.9, "r²SCAN-D4": -123.9}, {"member": "Hf(CH3)2Cl2 + Al(CH3)3 → Hf(CH3)3Cl + Al(CH3)2Cl", "note": "Its own record has doubts.", "ωB97M-V": 34.3, "PW6B95-D3(BJ)": 36.1, "PBE0-D3(BJ)": 35.4, "r²SCAN-D4": 35.4}, {"member": "Hf(CH3)3Cl + Al(CH3)3 → Hf(CH3)4 + Al(CH3)2Cl", "ωB97M-V": 42.4, "PW6B95-D3(BJ)": 42.7, "PBE0-D3(BJ)": 42.0, "r²SCAN-D4": 41.9}, {"member": "Hf(CH3)Cl3 + Al(CH3)3 → Hf(CH3)2Cl2 + Al(CH3)2Cl", "ωB97M-V": 23.3, "PW6B95-D3(BJ)": 25.3, "PBE0-D3(BJ)": 24.5, "r²SCAN-D4": 24.6}, {"member": "HfCl4 + Al(CH3)3 → Hf(CH3)Cl3 + Al(CH3)2Cl", "ωB97M-V": 10.5, "PW6B95-D3(BJ)": 13.0, "PBE0-D3(BJ)": 12.0, "r²SCAN-D4": 12.3}, {"member": "In(CH3)Cl2 + Al(CH3)3 → In(CH3)2Cl + Al(CH3)2Cl", "note": "Its own record has doubts.", "ωB97M-V": -44.1, "PW6B95-D3(BJ)": -42.5, "PBE0-D3(BJ)": -42.9, "r²SCAN-D4": -43.6}, {"member": "InCl3 + Al(CH3)3 → In(CH3)Cl2 + Al(CH3)2Cl", "ωB97M-V": -72.4, "PW6B95-D3(BJ)": -72.3, "PBE0-D3(BJ)": -72.4, "r²SCAN-D4": -73.5}, {"member": "IrCl(CO)3 + Al(CH3)3 → Ir(CH3)(CO)3 + Al(CH3)2Cl", "ωB97M-V": -52.7, "PW6B95-D3(BJ)": -53.2, "PBE0-D3(BJ)": -54.9, "r²SCAN-D4": -56.9}, {"member": "IrCl3 + Al(CH3)3 → Ir(CH3)Cl2 + Al(CH3)2Cl (IrCl3 as a triplet) (Ir(CH3)Cl2 as a triplet)", "note": "Its own record has doubts.", "ωB97M-V": -167.6, "PW6B95-D3(BJ)": -161.2, "PBE0-D3(BJ)": -162.0, "r²SCAN-D4": -161.5}, {"member": "Mo((CH3)3CN)2Cl2 + Al(CH3)3 → Mo((CH3)3CN)2(CH3)Cl + Al(CH3)2Cl", "ωB97M-V": -38.4, "PW6B95-D3(BJ)": -33.2, "PBE0-D3(BJ)": -33.6, "r²SCAN-D4": -32.3}, {"member": "Mo(CH3)2Cl2 + Al(CH3)3 → Mo(CH3)3Cl + Al(CH3)2Cl (Mo(CH3)2Cl2 as a triplet) (Mo(CH3)3Cl as a triplet)", "note": "Its own record has doubts.", "ωB97M-V": -27.4, "PW6B95-D3(BJ)": -24.9, "PBE0-D3(BJ)": -27.1, "r²SCAN-D4": -28.1}, {"member": "Mo(CH3)2Cl3 + Al(CH3)3 → Mo(CH3)3Cl2 + Al(CH3)2Cl", "note": "Its own record has doubts.", "ωB97M-V": -52.9, "PW6B95-D3(BJ)": -46.7, "PBE0-D3(BJ)": -47.2, "r²SCAN-D4": -46.2}, {"member": "Mo(CH3)3Cl + Al(CH3)3 → Mo(CH3)4 + Al(CH3)2Cl (Mo(CH3)3Cl as a triplet) (Mo(CH3)4 as a triplet)", "note": "Its own record has doubts.", "ωB97M-V": -14.6, "PW6B95-D3(BJ)": -13.2, "PBE0-D3(BJ)": -15.2, "r²SCAN-D4": -16.9}, {"member": "Mo(CH3)3Cl2 + Al(CH3)3 → Mo(CH3)4Cl + Al(CH3)2Cl", "note": "Its own record has doubts.", "ωB97M-V": -28.4, "PW6B95-D3(BJ)": -23.9, "PBE0-D3(BJ)": -26.5, "r²SCAN-D4": -25.0}, {"member": "Mo(CH3)Cl3 + Al(CH3)3 → Mo(CH3)2Cl2 + Al(CH3)2Cl (Mo(CH3)Cl3 as a triplet) (Mo(CH3)2Cl2 as a triplet)", "ωB97M-V": -44.0, "PW6B95-D3(BJ)": -39.7, "PBE0-D3(BJ)": -41.8, "r²SCAN-D4": -41.5}, {"member": "Mo(CH3)Cl4 + Al(CH3)3 → Mo(CH3)2Cl3 + Al(CH3)2Cl", "note": "Its own record has doubts.", "ωB97M-V": -91.0, "PW6B95-D3(BJ)": -83.6, "PBE0-D3(BJ)": -85.0, "r²SCAN-D4": -81.1}, {"member": "MoCl4 + Al(CH3)3 → Mo(CH3)Cl3 + Al(CH3)2Cl (MoCl4 as a triplet) (Mo(CH3)Cl3 as a triplet)", "note": "Its own record has doubts.", "ωB97M-V": -65.9, "PW6B95-D3(BJ)": -59.3, "PBE0-D3(BJ)": -61.5, "r²SCAN-D4": -59.6}, {"member": "MoCl5 + Al(CH3)3 → Mo(CH3)Cl4 + Al(CH3)2Cl", "ωB97M-V": -99.8, "PW6B95-D3(BJ)": -89.8, "PBE0-D3(BJ)": -90.3, "r²SCAN-D4": -84.9}, {"member": "MoCp2Cl2 + Al(CH3)3 → Mo(CH3)Cp2Cl + Al(CH3)2Cl (Cp is cyclopentadienyl, C5H5)", "note": "Its own record has doubts.", "ωB97M-V": -50.1, "PW6B95-D3(BJ)": -48.6, "PBE0-D3(BJ)": -49.3, "r²SCAN-D4": -51.0}, {"member": "MoO(CH3)2Cl2 + Al(CH3)3 → MoO(CH3)3Cl + Al(CH3)2Cl", "note": "Its own record has doubts.", "ωB97M-V": -58.4, "PW6B95-D3(BJ)": -53.6, "PBE0-D3(BJ)": -53.8, "r²SCAN-D4": -50.7}, {"member": "MoO(CH3)3Cl + Al(CH3)3 → MoO(CH3)4 + Al(CH3)2Cl", "note": "Its own record has doubts.", "ωB97M-V": -0.7, "PW6B95-D3(BJ)": 5.3, "PBE0-D3(BJ)": 4.2, "r²SCAN-D4": 5.6}, {"member": "MoO(CH3)Cl3 + Al(CH3)3 → MoO(CH3)2Cl2 + Al(CH3)2Cl", "note": "Its own record has doubts.", "ωB97M-V": -79.7, "PW6B95-D3(BJ)": -70.2, "PBE0-D3(BJ)": -69.3, "r²SCAN-D4": -62.1}, {"member": "MoO2(CH3)Cl + Al(CH3)3 → MoO2(CH3)2 + Al(CH3)2Cl", "note": "Its own record has doubts.", "ωB97M-V": -34.3, "PW6B95-D3(BJ)": -30.9, "PBE0-D3(BJ)": -31.6, "r²SCAN-D4": -29.6}, {"member": "MoO2Cl2 + Al(CH3)3 → MoO2(CH3)Cl + Al(CH3)2Cl", "note": "Its own record has doubts.", "ωB97M-V": -56.8, "PW6B95-D3(BJ)": -51.7, "PBE0-D3(BJ)": -51.8, "r²SCAN-D4": -48.0}, {"member": "MoOCl3 + Al(CH3)3 → MoO(CH3)Cl2 + Al(CH3)2Cl", "ωB97M-V": -81.8, "PW6B95-D3(BJ)": -76.0, "PBE0-D3(BJ)": -77.1, "r²SCAN-D4": -73.7}, {"member": "MoOCl4 + Al(CH3)3 → MoO(CH3)Cl3 + Al(CH3)2Cl", "note": "Its own record has doubts.", "ωB97M-V": -93.7, "PW6B95-D3(BJ)": -83.3, "PBE0-D3(BJ)": -82.5, "r²SCAN-D4": -74.8}, {"member": "Nb(CH3)2Cl3 + Al(CH3)3 → Nb(CH3)3Cl2 + Al(CH3)2Cl", "ωB97M-V": -25.5, "PW6B95-D3(BJ)": -20.6, "PBE0-D3(BJ)": -21.2, "r²SCAN-D4": -20.3}, {"member": "Nb(CH3)3Cl2 + Al(CH3)3 → Nb(CH3)4Cl + Al(CH3)2Cl", "note": "Its own record has doubts.", "ωB97M-V": 12.3, "PW6B95-D3(BJ)": 17.8, "PBE0-D3(BJ)": 16.5, "r²SCAN-D4": 19.4}, {"member": "Nb(CH3)Cl4 + Al(CH3)3 → Nb(CH3)2Cl3 + Al(CH3)2Cl", "note": "Its own record has doubts.", "ωB97M-V": -47.0, "PW6B95-D3(BJ)": -40.4, "PBE0-D3(BJ)": -40.8, "r²SCAN-D4": -38.1}, {"member": "NbCl5 + Al(CH3)3 → Nb(CH3)Cl4 + Al(CH3)2Cl", "note": "Its own record has doubts.", "ωB97M-V": -59.6, "PW6B95-D3(BJ)": -51.4, "PBE0-D3(BJ)": -51.5, "r²SCAN-D4": -47.2}, {"member": "Ni(CH3)Cl + Al(CH3)3 → Ni(CH3)2 + Al(CH3)2Cl (Ni(CH3)Cl as a triplet) (Ni(CH3)2 as a triplet)", "note": "Its own record has doubts.", "ωB97M-V": -3.0, "PW6B95-D3(BJ)": -2.7, "PBE0-D3(BJ)": -2.1, "r²SCAN-D4": -8.4}, {"member": "Ni(tmeda)Cl2 + Al(CH3)3 → Ni(tmeda)(CH3)Cl + Al(CH3)2Cl (tmeda is tetramethylethylenediamine, C6H16N2) (Ni(tmeda)Cl2 as a triplet) (Ni(tmeda)(CH3)Cl as a triplet)", "note": "Its own record has doubts.", "ωB97M-V": 25.7, "PW6B95-D3(BJ)": 26.5, "PBE0-D3(BJ)": 27.5, "r²SCAN-D4": 23.4}, {"member": "NiCl2 + Al(CH3)3 → Ni(CH3)Cl + Al(CH3)2Cl (NiCl2 as a triplet) (Ni(CH3)Cl as a triplet)", "note": "Its own record has doubts.", "ωB97M-V": -15.4, "PW6B95-D3(BJ)": -13.0, "PBE0-D3(BJ)": -15.0, "r²SCAN-D4": -7.5}, {"member": "Pt(CH3)Cl(CO)2 + Al(CH3)3 → Pt(CH3)2(CO)2 + Al(CH3)2Cl", "note": "Its own record has doubts.", "ωB97M-V": -73.0, "PW6B95-D3(BJ)": -71.2, "PBE0-D3(BJ)": -72.2, "r²SCAN-D4": -73.0}, {"member": "PtCl2(CO)2 + Al(CH3)3 → Pt(CH3)Cl(CO)2 + Al(CH3)2Cl", "note": "Its own record has doubts.", "ωB97M-V": -110.1, "PW6B95-D3(BJ)": -107.1, "PBE0-D3(BJ)": -106.4, "r²SCAN-D4": -106.4}, {"member": "ReCl5 + Al(CH3)3 → Re(CH3)Cl4 + Al(CH3)2Cl (ReCl5 as a triplet) (Re(CH3)Cl4 as a triplet)", "note": "Its own record has doubts.", "ωB97M-V": -118.1, "PW6B95-D3(BJ)": -109.9, "PBE0-D3(BJ)": -111.5, "r²SCAN-D4": -108.5}, {"member": "Rh(CH3)2Cl + Al(CH3)3 → Rh(CH3)3 + Al(CH3)2Cl", "note": "Its own record has doubts.", "ωB97M-V": -87.9, "PW6B95-D3(BJ)": -89.8, "PBE0-D3(BJ)": -91.6, "r²SCAN-D4": -95.6}, {"member": "Rh(CH3)Cl2 + Al(CH3)3 → Rh(CH3)2Cl + Al(CH3)2Cl (Rh(CH3)Cl2 as a triplet)", "note": "Its own record has doubts.", "ωB97M-V": -111.6, "PW6B95-D3(BJ)": -107.6, "PBE0-D3(BJ)": -103.3, "r²SCAN-D4": -96.0}, {"member": "RhCl(CO)2 + Al(CH3)3 → Rh(CH3)(CO)2 + Al(CH3)2Cl", "note": "Its own record has doubts.", "ωB97M-V": -34.1, "PW6B95-D3(BJ)": -32.8, "PBE0-D3(BJ)": -32.4, "r²SCAN-D4": -33.1}, {"member": "RhCl(PF3)2 + Al(CH3)3 → Rh(CH3)(PF3)2 + Al(CH3)2Cl", "note": "Its own record has doubts.", "ωB97M-V": -44.4, "PW6B95-D3(BJ)": -42.7, "PBE0-D3(BJ)": -41.6, "r²SCAN-D4": -38.4}, {"member": "RhCl3 + Al(CH3)3 → Rh(CH3)Cl2 + Al(CH3)2Cl (Rh(CH3)Cl2 as a triplet)", "note": "Its own record has doubts.", "ωB97M-V": -163.6, "PW6B95-D3(BJ)": -162.1, "PBE0-D3(BJ)": -168.7, "r²SCAN-D4": -172.7}, {"member": "Ru(CH3)2Cl2 + Al(CH3)3 → Ru(CH3)3Cl + Al(CH3)2Cl (Ru(CH3)2Cl2 as a triplet)", "note": "Its own record has doubts.", "ωB97M-V": -83.8, "PW6B95-D3(BJ)": -80.1, "PBE0-D3(BJ)": -76.0, "r²SCAN-D4": -74.8}, {"member": "Ru(CH3)Cl3 + Al(CH3)3 → Ru(CH3)2Cl2 + Al(CH3)2Cl (Ru(CH3)2Cl2 as a triplet)", "note": "Its own record has doubts.", "ωB97M-V": -123.4, "PW6B95-D3(BJ)": -119.6, "PBE0-D3(BJ)": -127.0, "r²SCAN-D4": -126.7}, {"member": "RuCl2(CO)3 + Al(CH3)3 → Ru(CH3)Cl(CO)3 + Al(CH3)2Cl", "note": "Its own record has doubts.", "ωB97M-V": -89.2, "PW6B95-D3(BJ)": -87.7, "PBE0-D3(BJ)": -83.9, "r²SCAN-D4": -80.2}, {"member": "RuCl4 + Al(CH3)3 → Ru(CH3)Cl3 + Al(CH3)2Cl", "note": "Its own record has doubts.", "ωB97M-V": -138.4, "PW6B95-D3(BJ)": -131.2, "PBE0-D3(BJ)": -132.3, "r²SCAN-D4": -127.0}, {"member": "Sc(CH3)2Cl + Al(CH3)3 → Sc(CH3)3 + Al(CH3)2Cl", "note": "Its own record has doubts.", "ωB97M-V": 64.5, "PW6B95-D3(BJ)": 66.7, "PBE0-D3(BJ)": 66.5, "r²SCAN-D4": 67.6}, {"member": "ScCl3 + Al(CH3)3 → Sc(CH3)Cl2 + Al(CH3)2Cl", "note": "Its own record has doubts.", "ωB97M-V": 41.3, "PW6B95-D3(BJ)": 44.9, "PBE0-D3(BJ)": 44.4, "r²SCAN-D4": 46.4}, {"member": "ScCp2Cl + Al(CH3)3 → Sc(CH3)Cp2 + Al(CH3)2Cl (Cp is cyclopentadienyl, C5H5)", "ωB97M-V": 61.0, "PW6B95-D3(BJ)": 64.7, "PBE0-D3(BJ)": 64.4, "r²SCAN-D4": 63.5}, {"member": "SiCl(CH3)3 + Al(CH3)3 → Si(CH3)4 + Al(CH3)2Cl", "ωB97M-V": -59.6, "PW6B95-D3(BJ)": -59.9, "PBE0-D3(BJ)": -59.9, "r²SCAN-D4": -61.1}, {"member": "SiCl2(CH3)2 + Al(CH3)3 → SiCl(CH3)3 + Al(CH3)2Cl", "ωB97M-V": -74.0, "PW6B95-D3(BJ)": -74.0, "PBE0-D3(BJ)": -74.2, "r²SCAN-D4": -75.1}, {"member": "SiCl3CH3 + Al(CH3)3 → SiCl2(CH3)2 + Al(CH3)2Cl", "ωB97M-V": -88.8, "PW6B95-D3(BJ)": -88.6, "PBE0-D3(BJ)": -89.2, "r²SCAN-D4": -89.9}, {"member": "SiCl4 + Al(CH3)3 → SiCl3CH3 + Al(CH3)2Cl", "ωB97M-V": -104.1, "PW6B95-D3(BJ)": -104.0, "PBE0-D3(BJ)": -104.9, "r²SCAN-D4": -105.4}, {"member": "SiH2Cl2 + Al(CH3)3 → SiH2ClCH3 + Al(CH3)2Cl", "ωB97M-V": -86.5, "PW6B95-D3(BJ)": -86.6, "PBE0-D3(BJ)": -87.1, "r²SCAN-D4": -88.0}, {"member": "SiH2ClCH3 + Al(CH3)3 → SiH2(CH3)2 + Al(CH3)2Cl", "ωB97M-V": -73.4, "PW6B95-D3(BJ)": -73.8, "PBE0-D3(BJ)": -74.0, "r²SCAN-D4": -75.3}, {"member": "SiHCl(CH3)2 + Al(CH3)3 → SiH(CH3)3 + Al(CH3)2Cl", "ωB97M-V": -65.9, "PW6B95-D3(BJ)": -66.2, "PBE0-D3(BJ)": -66.3, "r²SCAN-D4": -67.5}, {"member": "SiHCl2CH3 + Al(CH3)3 → SiHCl(CH3)2 + Al(CH3)2Cl", "ωB97M-V": -79.6, "PW6B95-D3(BJ)": -79.7, "PBE0-D3(BJ)": -80.0, "r²SCAN-D4": -80.9}, {"member": "SiHCl3 + Al(CH3)3 → SiHCl2CH3 + Al(CH3)2Cl", "ωB97M-V": -93.6, "PW6B95-D3(BJ)": -93.6, "PBE0-D3(BJ)": -94.3, "r²SCAN-D4": -94.8}, {"member": "Sn(CH3)2Cl2 + Al(CH3)3 → Sn(CH3)3Cl + Al(CH3)2Cl", "note": "Its own record has doubts.", "ωB97M-V": -62.0, "PW6B95-D3(BJ)": -59.7, "PBE0-D3(BJ)": -60.3, "r²SCAN-D4": -59.8}, {"member": "Sn(CH3)3Cl + Al(CH3)3 → Sn(CH3)4 + Al(CH3)2Cl", "ωB97M-V": -43.8, "PW6B95-D3(BJ)": -41.9, "PBE0-D3(BJ)": -42.4, "r²SCAN-D4": -42.2}, {"member": "Sn(CH3)Cl + Al(CH3)3 → Sn(CH3)2 + Al(CH3)2Cl", "ωB97M-V": -8.8, "PW6B95-D3(BJ)": -4.9, "PBE0-D3(BJ)": -6.9, "r²SCAN-D4": -6.5}, {"member": "Sn(CH3)Cl3 + Al(CH3)3 → Sn(CH3)2Cl2 + Al(CH3)2Cl", "note": "Its own record has doubts.", "ωB97M-V": -83.8, "PW6B95-D3(BJ)": -82.0, "PBE0-D3(BJ)": -82.6, "r²SCAN-D4": -82.5}, {"member": "SnCl2 + Al(CH3)3 → Sn(CH3)Cl + Al(CH3)2Cl", "ωB97M-V": -17.3, "PW6B95-D3(BJ)": -12.5, "PBE0-D3(BJ)": -14.5, "r²SCAN-D4": -13.2}, {"member": "SnCl4 + Al(CH3)3 → Sn(CH3)Cl3 + Al(CH3)2Cl", "note": "Its own record has doubts.", "ωB97M-V": -105.7, "PW6B95-D3(BJ)": -104.9, "PBE0-D3(BJ)": -105.4, "r²SCAN-D4": -105.8}, {"member": "Ta(CH3)2Cl3 + Al(CH3)3 → Ta(CH3)3Cl2 + Al(CH3)2Cl", "ωB97M-V": -20.6, "PW6B95-D3(BJ)": -16.9, "PBE0-D3(BJ)": -17.9, "r²SCAN-D4": -17.7}, {"member": "Ta(CH3)3Cl2 + Al(CH3)3 → Ta(CH3)4Cl + Al(CH3)2Cl", "ωB97M-V": 20.0, "PW6B95-D3(BJ)": 26.6, "PBE0-D3(BJ)": 25.6, "r²SCAN-D4": 26.1}, {"member": "Ta(CH3)4Cl + Al(CH3)3 → Ta(CH3)5 + Al(CH3)2Cl", "ωB97M-V": 15.5, "PW6B95-D3(BJ)": 15.5, "PBE0-D3(BJ)": 14.4, "r²SCAN-D4": 14.8}, {"member": "Ta(CH3)Cl4 + Al(CH3)3 → Ta(CH3)2Cl3 + Al(CH3)2Cl", "ωB97M-V": -36.3, "PW6B95-D3(BJ)": -31.5, "PBE0-D3(BJ)": -32.6, "r²SCAN-D4": -31.6}, {"member": "TaCl5 + Al(CH3)3 → Ta(CH3)Cl4 + Al(CH3)2Cl", "ωB97M-V": -47.1, "PW6B95-D3(BJ)": -41.2, "PBE0-D3(BJ)": -42.2, "r²SCAN-D4": -40.3}, {"member": "Ti(CH3)2Cl2 + Al(CH3)3 → Ti(CH3)3Cl + Al(CH3)2Cl", "note": "Its own record has doubts.", "ωB97M-V": 16.5, "PW6B95-D3(BJ)": 20.6, "PBE0-D3(BJ)": 20.3, "r²SCAN-D4": 21.9}, {"member": "Ti(CH3)2CpCl + Al(CH3)3 → Ti(CH3)3Cp + Al(CH3)2Cl (Cp is cyclopentadienyl, C5H5)", "note": "Its own record has doubts.", "ωB97M-V": 29.4, "PW6B95-D3(BJ)": 34.0, "PBE0-D3(BJ)": 33.7, "r²SCAN-D4": 34.5}, {"member": "Ti(CH3)3Cl + Al(CH3)3 → Ti(CH3)4 + Al(CH3)2Cl", "ωB97M-V": 29.8, "PW6B95-D3(BJ)": 32.3, "PBE0-D3(BJ)": 31.9, "r²SCAN-D4": 32.2}, {"member": "Ti(CH3)Cl3 + Al(CH3)3 → Ti(CH3)2Cl2 + Al(CH3)2Cl", "note": "Its own record has doubts.", "ωB97M-V": -2.1, "PW6B95-D3(BJ)": 3.8, "PBE0-D3(BJ)": 3.9, "r²SCAN-D4": 7.2}, {"member": "Ti(CH3)CpCl2 + Al(CH3)3 → Ti(CH3)2CpCl + Al(CH3)2Cl (Cp is cyclopentadienyl, C5H5)", "note": "Its own record has doubts.", "ωB97M-V": 10.1, "PW6B95-D3(BJ)": 16.2, "PBE0-D3(BJ)": 16.0, "r²SCAN-D4": 17.4}, {"member": "Ti(N(CH3)2)2Cl2 + Al(CH3)3 → Ti(N(CH3)2)2(CH3)Cl + Al(CH3)2Cl", "note": "Its own record has doubts.", "ωB97M-V": 17.8, "PW6B95-D3(BJ)": 22.6, "PBE0-D3(BJ)": 23.5, "r²SCAN-D4": 26.4}, {"member": "TiCl4 + Al(CH3)3 → Ti(CH3)Cl3 + Al(CH3)2Cl", "note": "Its own record has doubts.", "ωB97M-V": -26.0, "PW6B95-D3(BJ)": -17.4, "PBE0-D3(BJ)": -16.6, "r²SCAN-D4": -10.9}, {"member": "TiCpCl3 + Al(CH3)3 → Ti(CH3)CpCl2 + Al(CH3)2Cl (Cp is cyclopentadienyl, C5H5)", "note": "Its own record has doubts.", "ωB97M-V": -16.7, "PW6B95-D3(BJ)": -8.4, "PBE0-D3(BJ)": -7.8, "r²SCAN-D4": -4.5}, {"member": "VCl4 + Al(CH3)3 → V(CH3)Cl3 + Al(CH3)2Cl", "note": "Its own record has doubts.", "ωB97M-V": -57.8, "PW6B95-D3(BJ)": -48.3, "PBE0-D3(BJ)": -47.6, "r²SCAN-D4": -40.1}, {"member": "VOCl3 + Al(CH3)3 → VO(CH3)Cl2 + Al(CH3)2Cl", "note": "Its own record has doubts.", "ωB97M-V": -61.4, "PW6B95-D3(BJ)": -52.2, "PBE0-D3(BJ)": -50.6, "r²SCAN-D4": -43.0}, {"member": "W(CH3)2Cl3 + Al(CH3)3 → W(CH3)3Cl2 + Al(CH3)2Cl", "note": "Its own record has doubts.", "ωB97M-V": -51.0, "PW6B95-D3(BJ)": -46.5, "PBE0-D3(BJ)": -47.6, "r²SCAN-D4": -47.3}, {"member": "W(CH3)3Cl3 + Al(CH3)3 → W(CH3)4Cl2 + Al(CH3)2Cl", "note": "Its own record has doubts.", "ωB97M-V": -62.6, "PW6B95-D3(BJ)": -56.2, "PBE0-D3(BJ)": -56.9, "r²SCAN-D4": -54.0}, {"member": "W(CH3)Cl4 + Al(CH3)3 → W(CH3)2Cl3 + Al(CH3)2Cl", "note": "Its own record has doubts.", "ωB97M-V": -72.5, "PW6B95-D3(BJ)": -66.7, "PBE0-D3(BJ)": -68.5, "r²SCAN-D4": -66.2}, {"member": "WCl5 + Al(CH3)3 → W(CH3)Cl4 + Al(CH3)2Cl", "note": "Its own record has doubts.", "ωB97M-V": -84.6, "PW6B95-D3(BJ)": -77.9, "PBE0-D3(BJ)": -79.3, "r²SCAN-D4": -77.6}, {"member": "WCl6 + Al(CH3)3 → W(CH3)Cl5 + Al(CH3)2Cl", "ωB97M-V": -69.0, "PW6B95-D3(BJ)": -53.5, "PBE0-D3(BJ)": -52.9, "r²SCAN-D4": -43.4}, {"member": "WO(CH3)2Cl2 + Al(CH3)3 → WO(CH3)3Cl + Al(CH3)2Cl", "note": "Its own record has doubts.", "ωB97M-V": -43.7, "PW6B95-D3(BJ)": -38.8, "PBE0-D3(BJ)": -39.2, "r²SCAN-D4": -37.0}, {"member": "WO(CH3)3Cl + Al(CH3)3 → WO(CH3)4 + Al(CH3)2Cl", "note": "Its own record has doubts.", "ωB97M-V": -10.2, "PW6B95-D3(BJ)": -1.4, "PBE0-D3(BJ)": -2.9, "r²SCAN-D4": -1.4}, {"member": "WO(CH3)Cl3 + Al(CH3)3 → WO(CH3)2Cl2 + Al(CH3)2Cl", "ωB97M-V": -64.0, "PW6B95-D3(BJ)": -56.4, "PBE0-D3(BJ)": -56.5, "r²SCAN-D4": -52.2}, {"member": "WO2(CH3)Cl + Al(CH3)3 → WO2(CH3)2 + Al(CH3)2Cl", "note": "Its own record has doubts.", "ωB97M-V": -36.2, "PW6B95-D3(BJ)": -32.7, "PBE0-D3(BJ)": -33.7, "r²SCAN-D4": -31.9}, {"member": "WO2Cl2 + Al(CH3)3 → WO2(CH3)Cl + Al(CH3)2Cl", "note": "Its own record has doubts.", "ωB97M-V": -57.6, "PW6B95-D3(BJ)": -53.6, "PBE0-D3(BJ)": -54.1, "r²SCAN-D4": -51.2}, {"member": "WOCl4 + Al(CH3)3 → WO(CH3)Cl3 + Al(CH3)2Cl", "note": "Its own record has doubts.", "ωB97M-V": -76.2, "PW6B95-D3(BJ)": -68.3, "PBE0-D3(BJ)": -68.8, "r²SCAN-D4": -64.6}, {"member": "YCl3 + Al(CH3)3 → Y(CH3)Cl2 + Al(CH3)2Cl", "note": "Its own record has doubts.", "ωB97M-V": 63.1, "PW6B95-D3(BJ)": 64.5, "PBE0-D3(BJ)": 63.7, "r²SCAN-D4": 64.4}, {"member": "ZnCl2 + Al(CH3)3 → Zn(CH3)Cl + Al(CH3)2Cl", "ωB97M-V": -49.8, "PW6B95-D3(BJ)": -49.9, "PBE0-D3(BJ)": -49.4, "r²SCAN-D4": -52.9}, {"member": "Zr(CH3)2Cl2 + Al(CH3)3 → Zr(CH3)3Cl + Al(CH3)2Cl", "ωB97M-V": 35.3, "PW6B95-D3(BJ)": 36.8, "PBE0-D3(BJ)": 36.0, "r²SCAN-D4": 36.3}, {"member": "Zr(CH3)3Cl + Al(CH3)3 → Zr(CH3)4 + Al(CH3)2Cl", "ωB97M-V": 42.8, "PW6B95-D3(BJ)": 43.0, "PBE0-D3(BJ)": 42.5, "r²SCAN-D4": 42.5}, {"member": "Zr(CH3)Cl3 + Al(CH3)3 → Zr(CH3)2Cl2 + Al(CH3)2Cl", "ωB97M-V": 24.1, "PW6B95-D3(BJ)": 26.7, "PBE0-D3(BJ)": 26.0, "r²SCAN-D4": 26.4}, {"member": "ZrCl4 + Al(CH3)3 → Zr(CH3)Cl3 + Al(CH3)2Cl", "note": "Its own record has doubts.", "ωB97M-V": 10.5, "PW6B95-D3(BJ)": 13.9, "PBE0-D3(BJ)": 13.1, "r²SCAN-D4": 13.8}], "agreement": {"margin": 4.0, "all methods": {"on_each_member's_sign": {"agree": 101, "disagree": 0, "too_close_to_tell": 5}, "on_each_pair's_order": {"agree": 5093, "disagree": 73, "too_close_to_tell": 399}}, "PW6B95-D3(BJ) against ωB97M-V": {"on_each_member's_sign": {"agree": 102, "disagree": 0, "too_close_to_tell": 4}, "on_each_pair's_order": {"agree": 5221, "disagree": 7, "too_close_to_tell": 337}, "mean_difference": 3.54, "mean_absolute_difference_as_percent_of_the_mean_size": 6.6, "mean_absolute_difference_in_changes_between_members_as_percent_of_their_mean_size": 6.5}, "PBE0-D3(BJ) against ωB97M-V": {"on_each_member's_sign": {"agree": 102, "disagree": 0, "too_close_to_tell": 4}, "on_each_pair's_order": {"agree": 5217, "disagree": 11, "too_close_to_tell": 337}, "mean_difference": 3.02, "mean_absolute_difference_as_percent_of_the_mean_size": 6.4, "mean_absolute_difference_in_changes_between_members_as_percent_of_their_mean_size": 7.2}, "r²SCAN-D4 against ωB97M-V": {"on_each_member's_sign": {"agree": 101, "disagree": 0, "too_close_to_tell": 5}, "on_each_pair's_order": {"agree": 5101, "disagree": 71, "too_close_to_tell": 393}, "mean_difference": 4.1, "mean_absolute_difference_as_percent_of_the_mean_size": 9.9, "mean_absolute_difference_in_changes_between_members_as_percent_of_their_mean_size": 12.5}}}, {"quantity": "the enthalpy of the fastest path's highest saddle over the free reactants at 298 K, in kJ/mol", "methods_and_checks": ["Single points in def2-TZVPD in PySCF, on ωB97X-D3(BJ) structures (or in a few cases ωB97X-V's) that the learned potential OrbMol-v2 proposed, with harmonic thermal terms. Each is one reaction of free molecules in the gas, which was listed by rule, and the pair may react faster in another way. Against measurements on small molecules, ωB97M-V missed three of our five marks. Its reaction enthalpies are off by 7 kJ/mol on average (8%) in 27 cases with no transition metal, which passed, and by 20 (24%) in 14 with one, which missed. Its 16 rates of abstraction are off threefold on average, which passed. Its 12 other rates are off twentyfold, and their changes between like cases by 106%, which missed. The worst are its only two of transition metals: Ti(NMe2)4 with NH3 is ten million times too slow, for no known reason, and Fe(CO)4 with H2, which changes spin, 20,000 times too fast. Its 20 activation energies are off by 7 kJ/mol (42%), which missed. In that order CCSD(T), which lacks that Ti case, is off by 6%, 16%, elevenfold, eightfold and 21%. Four more cases have no calculated rate. Nearly all the rates are of silanes and germanes, and none is of Mo, W, Ru, Rh or Ir, nor of an exchange between centres, a silylation, an addition to an oxo or a transfer of O."], "members": [{"member": "BCl(CH3)2 + Al(CH3)3 → B(CH3)3 + Al(CH3)2Cl", "note": "Its own record has doubts.", "ωB97M-V": -23.2, "PW6B95-D3(BJ)": -24.3, "PBE0-D3(BJ)": -26.0, "r²SCAN-D4": -27.3}, {"member": "BCl2CH3 + Al(CH3)3 → BCl(CH3)2 + Al(CH3)2Cl", "note": "Its own record has doubts.", "ωB97M-V": -10.3, "PW6B95-D3(BJ)": -11.7, "PBE0-D3(BJ)": -13.8, "r²SCAN-D4": -14.5}, {"member": "BCl3 + Al(CH3)3 → BCl2CH3 + Al(CH3)2Cl", "note": "Its own record has doubts.", "ωB97M-V": -0.2, "PW6B95-D3(BJ)": -1.8, "PBE0-D3(BJ)": -4.5, "r²SCAN-D4": -4.2}, {"member": "CrO2Cl2 + Al(CH3)3 → CrO2(CH3)Cl + Al(CH3)2Cl", "note": "Its own record has doubts.", "ωB97M-V": 6.0, "PW6B95-D3(BJ)": -6.7, "PBE0-D3(BJ)": -2.6, "r²SCAN-D4": -12.2}, {"member": "GeCl(CH3)3 + Al(CH3)3 → Ge(CH3)4 + Al(CH3)2Cl", "ωB97M-V": 60.0, "PW6B95-D3(BJ)": 52.4, "PBE0-D3(BJ)": 57.5, "r²SCAN-D4": 55.4}, {"member": "GeCl2(CH3)2 + Al(CH3)3 → GeCl(CH3)3 + Al(CH3)2Cl", "ωB97M-V": 57.0, "PW6B95-D3(BJ)": 48.6, "PBE0-D3(BJ)": 52.5, "r²SCAN-D4": 50.6}, {"member": "GeCl3CH3 + Al(CH3)3 → GeCl2(CH3)2 + Al(CH3)2Cl", "ωB97M-V": 50.9, "PW6B95-D3(BJ)": 44.6, "PBE0-D3(BJ)": 44.0, "r²SCAN-D4": 43.8}, {"member": "GeCl4 + Al(CH3)3 → GeCl3CH3 + Al(CH3)2Cl", "ωB97M-V": 45.4, "PW6B95-D3(BJ)": 39.1, "PBE0-D3(BJ)": 38.3, "r²SCAN-D4": 39.0}, {"member": "Mo(CH3)3Cl + Al(CH3)3 → Mo(CH3)4 + Al(CH3)2Cl (Mo(CH3)3Cl as a triplet) (Mo(CH3)4 as a triplet)", "note": "Its own record has doubts.", "ωB97M-V": -30.1, "PW6B95-D3(BJ)": -30.9, "PBE0-D3(BJ)": -24.9, "r²SCAN-D4": -21.4}, {"member": "Mo(CH3)3Cl2 + Al(CH3)3 → Mo(CH3)4Cl + Al(CH3)2Cl", "note": "Its own record has doubts.", "ωB97M-V": -13.0, "PW6B95-D3(BJ)": -19.4, "PBE0-D3(BJ)": -12.8, "r²SCAN-D4": -11.3}, {"member": "Mo(CH3)Cl4 + Al(CH3)3 → Mo(CH3)2Cl3 + Al(CH3)2Cl", "note": "Its own record has doubts.", "ωB97M-V": -77.3, "PW6B95-D3(BJ)": -74.5, "PBE0-D3(BJ)": -70.6, "r²SCAN-D4": -63.3}, {"member": "MoO(CH3)2Cl2 + Al(CH3)3 → MoO(CH3)3Cl + Al(CH3)2Cl", "note": "Its own record has doubts.", "ωB97M-V": -28.7, "PW6B95-D3(BJ)": -34.5, "PBE0-D3(BJ)": -31.0, "r²SCAN-D4": -30.9}, {"member": "MoO(CH3)3Cl + Al(CH3)3 → MoO(CH3)4 + Al(CH3)2Cl", "note": "Its own record has doubts.", "ωB97M-V": -26.4, "PW6B95-D3(BJ)": -31.5, "PBE0-D3(BJ)": -26.9, "r²SCAN-D4": -24.9}, {"member": "MoO(CH3)Cl3 + Al(CH3)3 → MoO(CH3)2Cl2 + Al(CH3)2Cl", "note": "Its own record has doubts.", "ωB97M-V": -29.7, "PW6B95-D3(BJ)": -34.2, "PBE0-D3(BJ)": -27.3, "r²SCAN-D4": -23.8}, {"member": "MoO2Cl2 + Al(CH3)3 → MoO2(CH3)Cl + Al(CH3)2Cl", "note": "Its own record has doubts.", "ωB97M-V": -34.8, "PW6B95-D3(BJ)": -43.3, "PBE0-D3(BJ)": -39.7, "r²SCAN-D4": -46.3}, {"member": "MoOCl4 + Al(CH3)3 → MoO(CH3)Cl3 + Al(CH3)2Cl", "note": "Its own record has doubts.", "ωB97M-V": -41.6, "PW6B95-D3(BJ)": -45.5, "PBE0-D3(BJ)": -41.4, "r²SCAN-D4": -36.1}, {"member": "NbCl5 + Al(CH3)3 → Nb(CH3)Cl4 + Al(CH3)2Cl", "note": "Its own record has doubts.", "ωB97M-V": -72.4, "PW6B95-D3(BJ)": -69.3, "PBE0-D3(BJ)": -62.0, "r²SCAN-D4": -54.1}, {"member": "Ni(CH3)Cl + Al(CH3)3 → Ni(CH3)2 + Al(CH3)2Cl (Ni(CH3)Cl as a triplet) (Ni(CH3)2 as a triplet)", "note": "Its own record has doubts.", "ωB97M-V": -33.9, "PW6B95-D3(BJ)": -35.7, "PBE0-D3(BJ)": -36.5, "r²SCAN-D4": -40.5}, {"member": "Pt(CH3)Cl(CO)2 + Al(CH3)3 → Pt(CH3)2(CO)2 + Al(CH3)2Cl", "note": "Its own record has doubts.", "ωB97M-V": -22.8, "PBE0-D3(BJ)": -22.9, "r²SCAN-D4": -23.8}, {"member": "PtCl2(CO)2 + Al(CH3)3 → Pt(CH3)Cl(CO)2 + Al(CH3)2Cl", "note": "Its own record has doubts.", "ωB97M-V": -4.5, "PW6B95-D3(BJ)": -6.1, "PBE0-D3(BJ)": -8.3, "r²SCAN-D4": -9.2}, {"member": "ReCl5 + Al(CH3)3 → Re(CH3)Cl4 + Al(CH3)2Cl (ReCl5 as a triplet) (Re(CH3)Cl4 as a triplet)", "note": "Its own record has doubts.", "ωB97M-V": -30.8, "PW6B95-D3(BJ)": -35.9, "PBE0-D3(BJ)": -32.3, "r²SCAN-D4": -33.1}, {"member": "RhCl(PF3)2 + Al(CH3)3 → Rh(CH3)(PF3)2 + Al(CH3)2Cl", "note": "Its own record has doubts.", "ωB97M-V": -136.9, "PW6B95-D3(BJ)": -138.4, "PBE0-D3(BJ)": -138.4, "r²SCAN-D4": -140.8}, {"member": "RuCl2(CO)3 + Al(CH3)3 → Ru(CH3)Cl(CO)3 + Al(CH3)2Cl", "note": "Its own record has doubts.", "ωB97M-V": -93.3, "PW6B95-D3(BJ)": -90.2, "PBE0-D3(BJ)": -87.2, "r²SCAN-D4": -81.2}, {"member": "SiCl(CH3)3 + Al(CH3)3 → Si(CH3)4 + Al(CH3)2Cl", "ωB97M-V": 88.0, "PW6B95-D3(BJ)": 80.8, "PBE0-D3(BJ)": 84.2, "r²SCAN-D4": 84.8}, {"member": "SiCl2(CH3)2 + Al(CH3)3 → SiCl(CH3)3 + Al(CH3)2Cl", "ωB97M-V": 83.7, "PW6B95-D3(BJ)": 76.3, "PBE0-D3(BJ)": 76.9, "r²SCAN-D4": 79.4}, {"member": "SiCl3CH3 + Al(CH3)3 → SiCl2(CH3)2 + Al(CH3)2Cl", "ωB97M-V": 76.2, "PW6B95-D3(BJ)": 68.5, "PBE0-D3(BJ)": 67.6, "r²SCAN-D4": 72.0}, {"member": "SiCl4 + Al(CH3)3 → SiCl3CH3 + Al(CH3)2Cl", "ωB97M-V": 71.3, "PW6B95-D3(BJ)": 63.9, "PBE0-D3(BJ)": 63.1, "r²SCAN-D4": 68.0}, {"member": "SiH2Cl2 + Al(CH3)3 → SiH2ClCH3 + Al(CH3)2Cl", "ωB97M-V": 56.6, "PW6B95-D3(BJ)": 48.4, "PBE0-D3(BJ)": 46.8, "r²SCAN-D4": 49.8}, {"member": "SiH2ClCH3 + Al(CH3)3 → SiH2(CH3)2 + Al(CH3)2Cl", "ωB97M-V": 71.6, "PW6B95-D3(BJ)": 63.6, "PBE0-D3(BJ)": 63.9, "r²SCAN-D4": 65.3}, {"member": "SiHCl(CH3)2 + Al(CH3)3 → SiH(CH3)3 + Al(CH3)2Cl", "ωB97M-V": 75.4, "PW6B95-D3(BJ)": 68.7, "PBE0-D3(BJ)": 69.4, "r²SCAN-D4": 70.3}, {"member": "SiHCl2CH3 + Al(CH3)3 → SiHCl(CH3)2 + Al(CH3)2Cl", "ωB97M-V": 65.5, "PW6B95-D3(BJ)": 58.1, "PBE0-D3(BJ)": 57.1, "r²SCAN-D4": 60.1}, {"member": "SiHCl3 + Al(CH3)3 → SiHCl2CH3 + Al(CH3)2Cl", "ωB97M-V": 58.9, "PW6B95-D3(BJ)": 51.6, "PBE0-D3(BJ)": 49.2, "r²SCAN-D4": 53.4}, {"member": "Sn(CH3)2Cl2 + Al(CH3)3 → Sn(CH3)3Cl + Al(CH3)2Cl", "note": "Its own record has doubts.", "ωB97M-V": 3.8, "PW6B95-D3(BJ)": -3.6, "PBE0-D3(BJ)": 1.2, "r²SCAN-D4": -0.7}, {"member": "Sn(CH3)3Cl + Al(CH3)3 → Sn(CH3)4 + Al(CH3)2Cl", "ωB97M-V": 9.9, "PW6B95-D3(BJ)": 2.3, "PBE0-D3(BJ)": 7.1, "r²SCAN-D4": 4.0}, {"member": "Sn(CH3)Cl3 + Al(CH3)3 → Sn(CH3)2Cl2 + Al(CH3)2Cl", "note": "Its own record has doubts.", "ωB97M-V": -1.2, "PW6B95-D3(BJ)": -6.3, "PBE0-D3(BJ)": -7.1, "r²SCAN-D4": -8.8}, {"member": "SnCl4 + Al(CH3)3 → Sn(CH3)Cl3 + Al(CH3)2Cl", "note": "Its own record has doubts.", "ωB97M-V": -8.8, "PW6B95-D3(BJ)": -12.5, "PBE0-D3(BJ)": -11.3, "r²SCAN-D4": -10.7}, {"member": "Ti(CH3)2Cl2 + Al(CH3)3 → Ti(CH3)3Cl + Al(CH3)2Cl", "note": "Its own record has doubts.", "ωB97M-V": -26.6, "PW6B95-D3(BJ)": -31.8, "PBE0-D3(BJ)": -28.9, "r²SCAN-D4": -26.8}, {"member": "Ti(CH3)2CpCl + Al(CH3)3 → Ti(CH3)3Cp + Al(CH3)2Cl (Cp is cyclopentadienyl, C5H5)", "note": "Its own record has doubts.", "ωB97M-V": -32.4, "PW6B95-D3(BJ)": -37.2, "PBE0-D3(BJ)": -32.3, "r²SCAN-D4": -28.0}, {"member": "Ti(CH3)CpCl2 + Al(CH3)3 → Ti(CH3)2CpCl + Al(CH3)2Cl (Cp is cyclopentadienyl, C5H5)", "note": "Its own record has doubts.", "ωB97M-V": -5.2, "PW6B95-D3(BJ)": -6.1, "PBE0-D3(BJ)": -1.1, "r²SCAN-D4": 4.1}, {"member": "Ti(N(CH3)2)2Cl2 + Al(CH3)3 → Ti(N(CH3)2)2(CH3)Cl + Al(CH3)2Cl", "note": "Its own record has doubts.", "ωB97M-V": -22.6, "PW6B95-D3(BJ)": -29.8, "PBE0-D3(BJ)": -25.5, "r²SCAN-D4": -23.2}, {"member": "TiCl4 + Al(CH3)3 → Ti(CH3)Cl3 + Al(CH3)2Cl", "note": "Its own record has doubts.", "ωB97M-V": -22.8, "PW6B95-D3(BJ)": -22.8, "PBE0-D3(BJ)": -19.8, "r²SCAN-D4": -10.7}, {"member": "TiCpCl3 + Al(CH3)3 → Ti(CH3)CpCl2 + Al(CH3)2Cl (Cp is cyclopentadienyl, C5H5)", "note": "Its own record has doubts.", "ωB97M-V": -3.4, "PW6B95-D3(BJ)": -7.2, "PBE0-D3(BJ)": 0.3, "r²SCAN-D4": 7.1}, {"member": "VCl4 + Al(CH3)3 → V(CH3)Cl3 + Al(CH3)2Cl", "note": "Its own record has doubts.", "ωB97M-V": -17.6, "PW6B95-D3(BJ)": -23.8, "PBE0-D3(BJ)": -20.7, "r²SCAN-D4": -19.2}, {"member": "VOCl3 + Al(CH3)3 → VO(CH3)Cl2 + Al(CH3)2Cl", "note": "Its own record has doubts.", "ωB97M-V": -8.3, "PW6B95-D3(BJ)": -23.0, "PBE0-D3(BJ)": -18.8, "r²SCAN-D4": -27.7}, {"member": "W(CH3)3Cl3 + Al(CH3)3 → W(CH3)4Cl2 + Al(CH3)2Cl", "note": "Its own record has doubts.", "ωB97M-V": -35.8, "PW6B95-D3(BJ)": -43.2, "PBE0-D3(BJ)": -36.0, "r²SCAN-D4": -34.8}, {"member": "WCl5 + Al(CH3)3 → W(CH3)Cl4 + Al(CH3)2Cl", "note": "Its own record has doubts.", "ωB97M-V": -36.5, "PW6B95-D3(BJ)": -40.3, "PBE0-D3(BJ)": -37.3, "r²SCAN-D4": -37.8}, {"member": "WCl6 + Al(CH3)3 → W(CH3)Cl5 + Al(CH3)2Cl", "ωB97M-V": 55.7, "PW6B95-D3(BJ)": 44.9, "PBE0-D3(BJ)": 55.0, "r²SCAN-D4": 64.4}, {"member": "WO(CH3)2Cl2 + Al(CH3)3 → WO(CH3)3Cl + Al(CH3)2Cl", "note": "Its own record has doubts.", "ωB97M-V": -16.3, "PW6B95-D3(BJ)": -28.4, "PBE0-D3(BJ)": -24.4, "r²SCAN-D4": -31.4}, {"member": "WO(CH3)3Cl + Al(CH3)3 → WO(CH3)4 + Al(CH3)2Cl", "note": "Its own record has doubts.", "ωB97M-V": -48.3, "PW6B95-D3(BJ)": -46.4, "PBE0-D3(BJ)": -39.8, "r²SCAN-D4": -43.3}, {"member": "WO2(CH3)Cl + Al(CH3)3 → WO2(CH3)2 + Al(CH3)2Cl", "note": "Its own record has doubts.", "ωB97M-V": -57.2, "PW6B95-D3(BJ)": -55.9, "PBE0-D3(BJ)": -51.9, "r²SCAN-D4": -48.3}, {"member": "WOCl4 + Al(CH3)3 → WO(CH3)Cl3 + Al(CH3)2Cl", "note": "Its own record has doubts.", "ωB97M-V": -35.0, "PW6B95-D3(BJ)": -35.4, "PBE0-D3(BJ)": -32.8, "r²SCAN-D4": -28.2}], "agreement": {"margin": 4.0, "all methods": {"on_each_member's_sign": {"agree": 44, "disagree": 3, "too_close_to_tell": 4}, "on_each_pair's_order": {"agree": 1091, "disagree": 30, "too_close_to_tell": 154}}, "PBE0-D3(BJ) against ωB97M-V": {"on_each_member's_sign": {"agree": 45, "disagree": 0, "too_close_to_tell": 6}, "on_each_pair's_order": {"agree": 1152, "disagree": 2, "too_close_to_tell": 121}, "mean_difference": -2.17, "mean_absolute_difference_as_percent_of_the_mean_size": 11.2, "mean_absolute_difference_in_changes_between_members_as_percent_of_their_mean_size": 10.3}, "r²SCAN-D4 against ωB97M-V": {"on_each_member's_sign": {"agree": 44, "disagree": 2, "too_close_to_tell": 5}, "on_each_pair's_order": {"agree": 1110, "disagree": 26, "too_close_to_tell": 139}, "mean_difference": -1.08, "mean_absolute_difference_as_percent_of_the_mean_size": 16.0, "mean_absolute_difference_in_changes_between_members_as_percent_of_their_mean_size": 15.7}, "PW6B95-D3(BJ) against ωB97M-V": {"on_each_member's_sign": {"agree": 44, "disagree": 1, "too_close_to_tell": 5}, "on_each_pair's_order": {"agree": 1110, "disagree": 3, "too_close_to_tell": 112}, "mean_difference": -4.93, "mean_absolute_difference_as_percent_of_the_mean_size": 13.5, "mean_absolute_difference_in_changes_between_members_as_percent_of_their_mean_size": 8.1}}}]}